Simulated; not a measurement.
{"series": "Ordered monolayers: R–COOH → RCOO* + ½ H₂; bare Pt(111); 3.75 molecules per nm²", "what_changes": "the tail", "about": "These values are gathered from the members' own records, and the series may have further members that aren't given here. A pair of members is compared in the methods that have both. The methods disagree on it if two put it in opposite orders, each by more than any stated margin, and it's otherwise too close to tell if one is within that margin. Signs are counted likewise. A percentage is null where the mean size is within the margin. Agreement between methods doesn't show that they're right.", "quantities": [{"quantity": "the energy of the equation, per molecule, in eV", "methods_and_checks": ["Plane-wave PAW DFT in VASP 6.6.1, at 0 K with no vibrations. rev-vdW-DF2 relaxed the structures, and r²SCAN+rVV10, optB88-vdW and BEEF-vdW are single points on those. These calculations missed our marks against measured monolayers, as their changes of work function are off by 69 to 87%, mostly too negative, and their energies are unchecked. A second, harder search of 55 random layers found a packing over 0.1 eV lower for 3 of them, by up to 0.3 eV (16%). It moved their changes of work function, which depend strongly on the packing, by about 0.14 eV (12%) on average, and by up to 1.6 eV."], "members": [{"member": "R = ethyl", "rev-vdW-DF2": -0.4, "r²SCAN+rVV10": -0.54, "optB88-vdW": -0.52, "BEEF-vdW": -0.07}, {"member": "R = butyl", "rev-vdW-DF2": -0.57, "r²SCAN+rVV10": -0.73, "optB88-vdW": -0.76, "BEEF-vdW": -0.08}, {"member": "R = 1H,1H,2H,2H-perfluorohexyl", "rev-vdW-DF2": -0.62, "r²SCAN+rVV10": -0.92, "optB88-vdW": -0.97, "BEEF-vdW": -0.37}, {"member": "R = pentafluorophenyl", "rev-vdW-DF2": -0.73, "r²SCAN+rVV10": -0.93, "optB88-vdW": -0.97, "BEEF-vdW": -0.48}, {"member": "R = phenyl", "note": "A ring has leant over, and binds the metal through its own carbons, so its values are unlike an upright layer's, which in BEEF-vdW is often the lower.", "rev-vdW-DF2": -0.72, "r²SCAN+rVV10": -0.97, "optB88-vdW": -0.69, "BEEF-vdW": 0.19}, {"member": "R = benzyl", "rev-vdW-DF2": -0.85, "r²SCAN+rVV10": -1.06, "optB88-vdW": -1.07, "BEEF-vdW": -0.3}, {"member": "R = octyl", "rev-vdW-DF2": -0.81, "r²SCAN+rVV10": -0.95, "optB88-vdW": -1.11, "BEEF-vdW": -0.38}, {"member": "R = 1H,1H,2H,2H-perfluorodecyl", "rev-vdW-DF2": -0.83, "r²SCAN+rVV10": -1.3, "optB88-vdW": -1.44, "BEEF-vdW": -0.64}, {"member": "R = 11-aminoundecyl", "rev-vdW-DF2": -1.2, "r²SCAN+rVV10": -1.33, "optB88-vdW": -1.65, "BEEF-vdW": -0.77}, {"member": "R = 11-hydroxyundecyl", "rev-vdW-DF2": -1.15, "r²SCAN+rVV10": -1.3, "optB88-vdW": -1.58, "BEEF-vdW": -0.7}, {"member": "R = undec-10-enyl", "rev-vdW-DF2": -1.05, "r²SCAN+rVV10": -1.16, "optB88-vdW": -1.44, "BEEF-vdW": -0.67}, {"member": "R = undecyl", "rev-vdW-DF2": -1.09, "r²SCAN+rVV10": -1.22, "optB88-vdW": -1.51, "BEEF-vdW": -0.69}, {"member": "R = 12,12,12-trifluorododecyl", "rev-vdW-DF2": -1.24, "r²SCAN+rVV10": -1.39, "optB88-vdW": -1.73, "BEEF-vdW": -0.9}, {"member": "R = biphenyl-4-yl", "rev-vdW-DF2": -0.78, "r²SCAN+rVV10": -0.96, "optB88-vdW": -1.09, "BEEF-vdW": -0.37}, {"member": "R = dodecyl", "rev-vdW-DF2": -1.22, "r²SCAN+rVV10": -1.38, "optB88-vdW": -1.68, "BEEF-vdW": -0.68}, {"member": "R = octadecyl", "rev-vdW-DF2": -1.66, "r²SCAN+rVV10": -1.81, "optB88-vdW": -2.32, "BEEF-vdW": -1.0}], "agreement": {"margin": 0.1, "all methods": {"on_each_member's_sign": {"agree": 13, "disagree": 1, "too_close_to_tell": 2}, "on_each_pair's_order": {"agree": 76, "disagree": 5, "too_close_to_tell": 39}}, "r²SCAN+rVV10 against rev-vdW-DF2": {"on_each_member's_sign": {"agree": 16, "disagree": 0}, "on_each_pair's_order": {"agree": 86, "disagree": 1, "too_close_to_tell": 33}, "mean_difference": -0.189, "mean_absolute_difference_as_percent_of_the_mean_size": 20.3, "mean_absolute_difference_in_changes_between_members_as_percent_of_their_mean_size": 23.2}, "optB88-vdW against rev-vdW-DF2": {"on_each_member's_sign": {"agree": 16, "disagree": 0}, "on_each_pair's_order": {"agree": 91, "disagree": 0, "too_close_to_tell": 29}, "mean_difference": -0.351, "mean_absolute_difference_as_percent_of_the_mean_size": 38.0, "mean_absolute_difference_in_changes_between_members_as_percent_of_their_mean_size": 56.4}, "BEEF-vdW against rev-vdW-DF2": {"on_each_member's_sign": {"agree": 13, "disagree": 1, "too_close_to_tell": 2}, "on_each_pair's_order": {"agree": 81, "disagree": 3, "too_close_to_tell": 36}, "mean_difference": 0.438, "mean_absolute_difference_as_percent_of_the_mean_size": 47.0, "mean_absolute_difference_in_changes_between_members_as_percent_of_their_mean_size": 52.2}}}, {"quantity": "the change of work function, in eV", "methods_and_checks": ["Plane-wave PAW DFT in VASP 6.6.1, at 0 K with no vibrations. rev-vdW-DF2 relaxed the structures, and r²SCAN+rVV10, optB88-vdW and BEEF-vdW are single points on those. These calculations missed our marks against measured monolayers, as their changes of work function are off by 69 to 87%, mostly too negative, and their energies are unchecked. A second, harder search of 55 random layers found a packing over 0.1 eV lower for 3 of them, by up to 0.3 eV (16%). It moved their changes of work function, which depend strongly on the packing, by about 0.14 eV (12%) on average, and by up to 1.6 eV."], "members": [{"member": "R = ethyl", "rev-vdW-DF2": -1.92, "r²SCAN+rVV10": -1.92, "optB88-vdW": -1.87, "BEEF-vdW": -1.74}, {"member": "R = butyl", "rev-vdW-DF2": -1.6, "r²SCAN+rVV10": -1.59, "optB88-vdW": -1.56, "BEEF-vdW": -1.44}, {"member": "R = 1H,1H,2H,2H-perfluorohexyl", "rev-vdW-DF2": 0.02, "r²SCAN+rVV10": 0.05, "optB88-vdW": 0.08, "BEEF-vdW": 0.22}, {"member": "R = pentafluorophenyl", "rev-vdW-DF2": -0.37, "r²SCAN+rVV10": -0.4, "optB88-vdW": -0.3, "BEEF-vdW": -0.17}, {"member": "R = phenyl", "note": "A ring has leant over, and binds the metal through its own carbons, so its values are unlike an upright layer's, which in BEEF-vdW is often the lower.", "rev-vdW-DF2": -1.65, "r²SCAN+rVV10": -1.64, "optB88-vdW": -1.6, "BEEF-vdW": -1.45}, {"member": "R = benzyl", "rev-vdW-DF2": -1.68, "r²SCAN+rVV10": -1.68, "optB88-vdW": -1.63, "BEEF-vdW": -1.51}, {"member": "R = octyl", "rev-vdW-DF2": -1.84, "r²SCAN+rVV10": -1.83, "optB88-vdW": -1.78, "BEEF-vdW": -1.66}, {"member": "R = 1H,1H,2H,2H-perfluorodecyl", "rev-vdW-DF2": 0.13, "r²SCAN+rVV10": 0.15, "optB88-vdW": 0.18, "BEEF-vdW": 0.34}, {"member": "R = 11-aminoundecyl", "rev-vdW-DF2": -2.85, "r²SCAN+rVV10": -2.86, "optB88-vdW": -2.81, "BEEF-vdW": -2.65}, {"member": "R = 11-hydroxyundecyl", "rev-vdW-DF2": -1.7, "r²SCAN+rVV10": -1.7, "optB88-vdW": -1.66, "BEEF-vdW": -1.51}, {"member": "R = undec-10-enyl", "rev-vdW-DF2": -1.68, "r²SCAN+rVV10": -1.66, "optB88-vdW": -1.64, "BEEF-vdW": -1.5}, {"member": "R = undecyl", "rev-vdW-DF2": -1.89, "r²SCAN+rVV10": -1.9, "optB88-vdW": -1.86, "BEEF-vdW": -1.73}, {"member": "R = 12,12,12-trifluorododecyl", "rev-vdW-DF2": -0.97, "r²SCAN+rVV10": -0.96, "optB88-vdW": -0.93, "BEEF-vdW": -0.8}, {"member": "R = biphenyl-4-yl", "rev-vdW-DF2": -1.98, "r²SCAN+rVV10": -1.99, "optB88-vdW": -1.94, "BEEF-vdW": -1.82}, {"member": "R = dodecyl", "rev-vdW-DF2": -1.85, "r²SCAN+rVV10": -1.84, "optB88-vdW": -1.81, "BEEF-vdW": -1.69}, {"member": "R = octadecyl", "rev-vdW-DF2": -1.83, "r²SCAN+rVV10": -1.82, "optB88-vdW": -1.77, "BEEF-vdW": -1.66}], "agreement": {"margin": 0.3, "all methods": {"on_each_member's_sign": {"agree": 13, "disagree": 0, "too_close_to_tell": 3}, "on_each_pair's_order": {"agree": 66, "disagree": 0, "too_close_to_tell": 54}}, "r²SCAN+rVV10 against rev-vdW-DF2": {"on_each_member's_sign": {"agree": 14, "disagree": 0, "too_close_to_tell": 2}, "on_each_pair's_order": {"agree": 67, "disagree": 0, "too_close_to_tell": 53}, "mean_difference": 0.00438, "mean_absolute_difference_as_percent_of_the_mean_size": 0.8, "mean_absolute_difference_in_changes_between_members_as_percent_of_their_mean_size": 2.0}, "optB88-vdW against rev-vdW-DF2": {"on_each_member's_sign": {"agree": 13, "disagree": 0, "too_close_to_tell": 3}, "on_each_pair's_order": {"agree": 67, "disagree": 0, "too_close_to_tell": 53}, "mean_difference": 0.0475, "mean_absolute_difference_as_percent_of_the_mean_size": 3.2, "mean_absolute_difference_in_changes_between_members_as_percent_of_their_mean_size": 1.4}, "BEEF-vdW against rev-vdW-DF2": {"on_each_member's_sign": {"agree": 13, "disagree": 0, "too_close_to_tell": 3}, "on_each_pair's_order": {"agree": 66, "disagree": 0, "too_close_to_tell": 54}, "mean_difference": 0.181, "mean_absolute_difference_as_percent_of_the_mean_size": 12.1, "mean_absolute_difference_in_changes_between_members_as_percent_of_their_mean_size": 2.4}}}]}